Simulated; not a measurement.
{"formula": "CsCmSiS4", "space_group": "Pnma", "property": "magnetic ground state among collinear orders", "method": {"name": "r²SCAN+rVV10", "program": "dft", "known_error": "On compounds of Ce, Yb and the actinides in our tests, it told rightly whether a magnet has a net moment or is an antiferromagnet in 29 of 41, and gave moments to 30 of 43 that have no magnetic order."}, "notes": ["The moments are spins alone, and a site's is that within a sphere whose radius is about 0.4 of its atom's shortest bond.", "The values with spin–orbit coupling rest on a further run, with no atom moved and the spins started along c. All the others leave it out.", "Nearly all the compounds of Cm from which the hull is built are copies of like elements' compounds, so a missing competing phase is likelier than usual.", "The gap in r²SCAN+rVV10 is typically 20 to 30% too narrow, by our tests.", "With spin–orbit coupling a gap in r²SCAN+rVV10 is usually too narrow, so it needn't be nearer the real one than the gap without."], "caution": "Some of these results are doubtful; see the notes after them.", "values": {"magnetic_order": "antiferromagnetic", "kind_of_order_is_decided_in_this_method": true, "net_moment_μB_per_formula_unit": 0.0, "site_moments_μB": {"Cm": [6.72, -6.72]}, "with_spin_orbit": {"sizes_of_spin_moments_μB": {"Cm": 6.55}}, "without_it_on_the_same_k_points": {"sizes_of_spin_moments_μB": {"Cm": 6.72}}, "list_of_orders": [{"order": "the ground state's order (spins opposed in all of the Cm–Cm pairs at 4.32 Å, all at 5.07 Å, none at 6.66 Å and none at 8.85 Å)", "energy_meV_per_magnetic_atom": -4.2}, {"order": "spins opposed in all of the Cm–Cm pairs at 4.32 Å, all at 5.07 Å, none at 6.66 Å and all at 8.85 Å", "energy_meV_per_magnetic_atom": -4.2}, {"order": "spins opposed in all of the Cm–Cm pairs at 4.32 Å, all at 5.07 Å, none at 6.66 Å and half at 8.85 Å", "energy_meV_per_magnetic_atom": -4.2}, {"order": "spins opposed in all of the Cm–Cm pairs at 4.32 Å, none at 5.07 Å, none at 6.66 Å and half at 8.85 Å", "energy_meV_per_magnetic_atom": -3.8}, {"order": "spins opposed in half of the Cm–Cm pairs at 4.32 Å, half at 5.07 Å, all at 6.66 Å and none at 8.85 Å", "energy_meV_per_magnetic_atom": -2.3}, {"order": "parallel spins", "energy_meV_per_magnetic_atom": 0}]}, "structure": {"cell": {"a": 17.667, "b": 6.665, "c": 6.368}, "sites": [["Cs", "4c", 0.2179, 0.25, 0.0048], ["Cm", "4c", 0.4777, 0.25, 0.2062], ["Si", "4c", 0.415, 0.25, 0.7104], ["S", "4c", 0.0305, 0.25, 0.8785], ["S", "4c", 0.3435, 0.25, 0.4476], ["S", "8d", 0.1026, 0.4995, 0.4126]], "relaxed_in": "r²SCAN+rVV10", "starting_structure": "a guess, made by putting other elements into another crystal's structure, with its cell estimated from like compounds, by learned potentials and a fit to DFT's volumes"}, "ground_state": {"method": "r²SCAN+rVV10", "program": "dft", "energy_above_hull_meV_per_atom": 6}, "notes_on_the_results": {"notes": ["By their coarse meshes of k-points, the list's energies can be several meV off.", "The crystal lies 6 meV per atom above another structure of this formula, one built by analogy with a form of CsGdSiS₄, in space group P2_12_12_1.", "Spins are opposed in all of the Cm–Cm pairs at 4.32 Å and in all at 5.07 Å. The spins form alternating (010) layers, 3.3 Å apart. The pairs that S bridges at over 140° are Cm–S–Cm at 6.66 Å (143°), all parallel.", "This is the lowest state found from 15 collinear starts. The list's distances and energies, per Cm, are from rougher runs with fewer k-points, on the structure relaxed from parallel spins. With the full k-points, and relaxed only where that promised a gain, this state lies 4.2 meV per Cm below parallel spins. Relaxing this order promised next to no gain, so its structure is the one to which the parallel start relaxed. The list leaves out further states, from −2.3 up."]}}